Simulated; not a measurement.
{"title": "Ar dissolved in β-W, between its sites and at its vacancies", "series": ["Ar in elemental metals, at vacancies", "Ar in elemental metals, between the sites", "Light impurities in β-W, at vacancies", "Light impurities in β-W, between the sites"], "method": "Plane-wave PAW DFT in VASP 6.6.1, in a neutral periodic cell of the ideal crystal, of fixed size, with no spin–orbit coupling. The supercells have no spin, though PBEsol tested the guest's main structures for a moment. The learned potentials PET-OMat-S 1.0 and PET-MAD-S 1.6 proposed structures and shaped the optimiser's steps, and give none of the values. r²SCAN relaxed them with quicker settings: a coarse 2×2×2 k-mesh, a smearing of 0.2 eV, a cutoff of 400 eV, and softer PAW datasets, some with fewer semicore shells. Those also gave the guest's force constants, by central differences with the host held still. Its final energies are single points at 500 eV, with the recommended or harder datasets, on a 4×4×4 mesh in the coarse mesh's density (Harris's energy), extrapolated from a smearing of 0.1 eV to none. For those each structure was given any symmetry that it had within 0.1 Å, and stretched to those datasets' lattice, which was relaxed at 800 eV. r²SCAN+rVV10, PBEsol and RPBE gave single points at those structures on the coarse mesh, stretched to each one's own lattice (for r²SCAN+rVV10 only to first order, by the pressure), and take r²SCAN's correction for the mesh and its force constants. Each relaxed its own gases and elements.", "search": "Each potential relaxed the guest from starts all over the crystal and within 2.8 Å of each vacancy, and shook the lowest forms. r²SCAN screened the unlike low ones by single points, and relaxed the likeliest. A lower form can be missed, and the guest meets no other defect or guest. Twenty random cases were searched again, harder and from another seed but with the same potentials. They gave no lower interstitial, and one trap that was 0.04 eV lower. ", "definitions": "A solution energy is that of putting one guest atom in the crystal, in the lowest form found, and is positive where that costs energy. It's static unless it has the zero-point energies, of the guest and the gas alone. At a vacancy the guest may take the empty site or lie beside it, and the removed atom joins the host. A binding energy is that gained when an interstitial guest meets a vacancy that is already there. A solubility is the guests per host atom in equilibrium with 1 bar of each named gas, for an ideal gas and guests that don't meet. Above about −2 it only says how far the guest's activity must fall for the solution to be dilute, and any compound that the guest forms with the host would cap it. Values at a temperature count the guest's own harmonic vibrations and its equivalent places, but not the host's vibrations, expansion, melting or changes of phase, which can be worth a decade or two. A relaxation volume is the defect's swelling of the crystal at a fixed shape: the rise in the cell's pressure times its volume, over the bulk modulus for an even scaling of the perfect crystal. A free crystal's can differ much where the crystal is anisotropic or its atoms shift under pressure, and a small one even in sign. The strain energy is roughly what the even swelling would release, and hasn't been taken off.", "known_errors": "We found no sound measurement for this sort of guest and host, so these values are unchecked. In tests, a still finer mesh moved solution and binding energies by up to 0.07 eV (6%) in eight cases, harder datasets at 600 eV by up to 0.04 eV (1%) in six, and a self-consistent density moved five solution energies by up to 0.03 eV (1%). Seventeen metals' vacancies were within 3% of a second program's. The fine mesh's own correction can be 0.6 eV (20 to 60%), so the other methods, which borrow it, aren't wholly independent. The cell's size wasn't tested. Relaxation volumes come from the coarse mesh, and were up to 12% off for five interstitials, and probably about 20% for copper's vacancy, though one doubtful test gave 50%.", "host": {"name": "β-W", "structure": "A15 (the β phase)", "space_group": "Pm-3n (223)", "r²SCAN lattice constants, Å": [5.061, 5.061, 5.061], "r²SCAN bulk modulus, under a uniform stretch with no relaxation, GPa": 316, "supercell": "128 sites, about 14 Å or more from their images"}, "forms": {"as an interstitial": {"solution energy, eV": {"from Ar gas": {"static": {"r²SCAN": 13.83, "r²SCAN+rVV10": 13.67, "PBEsol": 12.81, "RPBE": 13.79}, "with zero-point energies": {"r²SCAN": 13.89, "r²SCAN+rVV10": 13.74, "PBEsol": 12.87, "RPBE": 13.86}}}, "agreement": "r²SCAN, r²SCAN+rVV10, PBEsol and RPBE put the static solution energy from Ar gas from 12.81 to 13.83 eV, a spread of 7% of r²SCAN's value.", "log₁₀ of the solubility in this form": {"under Ar": {"100 °C": {"r²SCAN": -194.5, "r²SCAN+rVV10": -192.4, "PBEsol": -180.7, "RPBE": -194.0}, "400 °C": {"r²SCAN": -111.1, "r²SCAN+rVV10": -109.9, "PBEsol": -103.4, "RPBE": -110.8}, "800 °C": {"r²SCAN": -72.4, "r²SCAN+rVV10": -71.6, "PBEsol": -67.6, "RPBE": -72.2}}}, "r²SCAN's lowest form": {"form": "The guest lies 1.79 Å from the nearest site, which is one of W.", "guest's nearest atoms' distances, Å": {"W": [2.23, 2.23, 2.23, 2.29, 2.29]}, "guest's Bader charge, e": -0.66, "guest's Bader volume, Å³": 11.6, "quanta of the guest's vibrations, meV": [36, 48, 48], "relaxation volume, Å³": 17.5, "strain energy of the fixed cell, eV": 0.15, "atoms around the guest (x y z from it, Å)": "W 1.57 -1.57 0.00; W -1.57 0.00 -1.57; W 0.00 1.57 1.57; W 1.32 1.32 -1.32; W -1.32 -1.32 1.32; W 1.30 -1.29 -2.58; W 2.58 1.30 1.29; W -1.29 2.58 -1.30; W -1.30 -2.58 -1.29; W 1.29 -1.30 2.58; W -2.58 1.29 1.30"}}, "at a vacancy": {"site": "W has 2 kinds of site, and its lowest vacancy found is on the Wyckoff site 6c with or without the guest.", "lone vacancy's formation energy, eV": {"r²SCAN": 3.78, "r²SCAN+rVV10": 3.92, "PBEsol": 3.84, "RPBE": 3.53}, "solution energy, with the making of the vacancy, eV": {"from Ar gas": {"static": {"r²SCAN": 10.56, "r²SCAN+rVV10": 10.43, "PBEsol": 9.81, "RPBE": 10.47}, "with zero-point energies": {"r²SCAN": 10.6, "r²SCAN+rVV10": 10.47, "PBEsol": 9.84, "RPBE": 10.5}}}, "binding energy, eV": {"static": {"r²SCAN": 7.05, "r²SCAN+rVV10": 7.16, "PBEsol": 6.84, "RPBE": 6.85}, "with zero-point energies": {"r²SCAN": 7.08, "r²SCAN+rVV10": 7.2, "PBEsol": 6.87, "RPBE": 6.89}}, "agreement": "r²SCAN, r²SCAN+rVV10, PBEsol and RPBE put the static binding energy from 6.84 to 7.16 eV, a spread of 5% of r²SCAN's value.", "log₁₀ of the vacancies per host atom that would trap half of the guests": {"100 °C": {"r²SCAN": -96.1, "r²SCAN+rVV10": -97.7, "PBEsol": -93.3, "RPBE": -93.5}, "400 °C": {"r²SCAN": -53.7, "r²SCAN+rVV10": -54.5, "PBEsol": -52.1, "RPBE": -52.2}, "800 °C": {"r²SCAN": -34.0, "r²SCAN+rVV10": -34.5, "PBEsol": -33.0, "RPBE": -33.1}}, "log₁₀ of the solubility in this form, with vacancies in equilibrium": {"under Ar": {"100 °C": {"r²SCAN": -149.0, "r²SCAN+rVV10": -147.2, "PBEsol": -138.8, "RPBE": -147.7}, "400 °C": {"r²SCAN": -85.3, "r²SCAN+rVV10": -84.3, "PBEsol": -79.6, "RPBE": -84.5}, "800 °C": {"r²SCAN": -55.7, "r²SCAN+rVV10": -55.1, "PBEsol": -52.1, "RPBE": -55.2}}}, "in r²SCAN": {"form": "The guest is on a site of W, 0.32 Å from its centre.", "guest's nearest atoms' distances, Å": {"W": [2.55, 2.55, 2.61, 2.61, 2.96, 2.96, 3.04, 3.04, 3.12, 3.12, 3.26, 3.26]}, "guest's Bader charge, e": -0.3, "guest's Bader volume, Å³": 13.6, "quanta of the guest's vibrations, meV": [20, 21, 27], "relaxation volume, Å³": 3.4, "strain energy of the fixed cell, eV": 0.01, "atoms around the guest (x y z from it, Å)": "W -2.52 -0.25 0.26; W 2.52 -0.26 0.25; W -1.24 -0.24 -2.29; W 1.24 2.29 0.24; W 1.31 1.07 -2.43; W -1.31 2.43 -1.07; W 1.25 -2.76 0.22; W -1.25 -0.22 2.76; W -1.30 2.39 1.52; W 1.30 -1.52 -2.39; W 1.27 1.05 2.81; W -1.27 -2.81 -1.05; W 1.26 -1.50 2.78; W -1.27 -2.78 1.50"}}}, "run_times": ["a perfect crystal, relaxed in r²SCAN in VASP, 3 runs (1 to 8 atoms): 75 to 435 s each on 32 vCPUs (AMD EPYC).", "a perfect crystal, relaxed in PBEsol in VASP, 2 runs (1 to 8 atoms): 55 to 154 s each on 32 vCPUs (AMD EPYC).", "a perfect crystal, relaxed in RPBE in VASP, 2 runs (1 to 8 atoms): 168 to 237 s each on 32 vCPUs (AMD EPYC, Intel Xeon).", "a perfect crystal, relaxed in r²SCAN+rVV10 in VASP, 2 runs (1 to 8 atoms): 73 to 271 s each on 32 vCPUs (AMD EPYC).", "a reference gas, relaxed in r²SCAN in VASP, with its vibrations (1 atoms): 55 s on 16 vCPUs (AMD EPYC).", "a reference gas, relaxed in PBEsol in VASP, with its vibrations (1 atoms): 25 s on 16 vCPUs (Intel Xeon).", "a reference gas, relaxed in RPBE in VASP, with its vibrations (1 atoms): 31 s on 16 vCPUs (AMD EPYC).", "a reference gas, relaxed in r²SCAN+rVV10 in VASP, with its vibrations (1 atoms): 80 s on 16 vCPUs (Intel Xeon).", "single points in r²SCAN and r²SCAN+rVV10 in VASP, with Bader charges by critic2, and r²SCAN's levels on the fine mesh, 5 runs (127 to 129 atoms): 5,396 to 19,777 s each on 32 vCPUs (AMD EPYC, Intel Xeon).", "a PBEsol single point in VASP, on the coarse mesh, 5 runs (127 to 129 atoms): 1,804 to 3,346 s each on 16 vCPUs (AMD EPYC, Intel Xeon).", "a RPBE single point in VASP, on the coarse mesh, 5 runs (127 to 129 atoms): 1,522 to 3,759 s each on 16 vCPUs (AMD EPYC, Intel Xeon).", "a search for forms and paths with the learned potential PET-OMat-S 1.0, which only proposes structures (129 atoms): 1,356 s on 8 vCPUs (AMD EPYC).", "a search for forms and paths with the learned potential PET-MAD-S 1.6, which only proposes structures (129 atoms): 1,243 s on 8 vCPUs (AMD EPYC).", "the choice of the next runs, with any further paths from the learned potential PET-OMat-S 1.0, 11 runs: 2 to 107 s each on 4 vCPUs (AMD EPYC, Intel Xeon).", "a r²SCAN single point in VASP, to screen a proposed structure, 29 runs (127 to 129 atoms): 1,440 to 3,971 s each on 16 vCPUs (AMD EPYC, Intel Xeon).", "a r²SCAN relaxation in VASP, with the guest's force constants, 2 runs (128 to 129 atoms): 8,881 to 12,663 s each on 32 vCPUs (AMD EPYC, Intel Xeon).", "a r²SCAN search for a saddle in VASP, with the guest's force constants and a descent to its ends, 5 runs (129 atoms): 4,992 to 14,174 s each on 32 vCPUs (AMD EPYC, Intel Xeon).", "a r²SCAN search for a saddle in VASP, from an elastic band, with the guest's force constants and a descent to its ends, 4 runs (129 atoms): 13,921 to 26,612 s each on 32 vCPUs (AMD EPYC, Intel Xeon).", "PBEsol single points in VASP, with and without spin, 3 runs (128 to 129 atoms): 3,153 to 12,729 s each on 16 vCPUs (AMD EPYC, Intel Xeon).", "a search for single sites' forms with the learned potential PET-MAD-S 1.6, which only proposes structures (127 atoms): 372 s on 4 vCPUs (AMD EPYC).", "a search for single sites' forms with the learned potential PET-OMat-S 1.0, which only proposes structures (127 atoms): 322 s on 4 vCPUs (AMD EPYC).", "a r²SCAN relaxation in VASP, 2 runs (127 atoms): 3,703 to 4,200 s each on 32 vCPUs (AMD EPYC).", "a search for the guest's forms at a vacancy with the learned potential PET-OMat-S 1.0, which only proposes structures (128 atoms): 253 s on 8 vCPUs (AMD EPYC).", "a search for the guest's forms at a vacancy with the learned potential PET-MAD-S 1.6, which only proposes structures (128 atoms): 464 s on 8 vCPUs (AMD EPYC)."]}